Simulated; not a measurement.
{"material": "Im-3m Ta(110) on R3c LiTaO₃(11-20)", "family": "metals on semiconductors and insulators", "design": {"substrate": "LiTaO3", "film": "Ta", "fit": 1}, "method": "One abrupt interface between two stoichiometric slabs in vacuum, at 0 K, with the film strained to the substrate. Indices are on the axes of each space group's standard setting. Each crystal was relaxed beforehand in r²SCAN+rVV10 in VASP. The learned potential PET-MAD ranked its faces and endings, and with D3 chose the arrangement, and but for magnetic metals and some other magnets set the film's thinning and inner displacements and each slab's far face, which DFT holds as they are. r²SCAN+rVV10 in our DFT code (PAW, 480 eV, dipole correction) relaxed up to 6 Å on each side of the interface, and the same atoms of each slab alone, for up to three pairs of endings. The values are those of the pair with the highest work of separation less the cost of its two cuts, which is the potential's less what the bare slabs gain in DFT. Band edges are those of the unstrained bulk crystals in HSE06, plus any spin–orbit shift from r²SCAN in VASP, lined up by the atoms' potentials in each slab's middle, and followed to the interface along any field there.", "check_against_measurements": {"summary": "The barriers were compared with published measurements on 249 pairs, whatever face was measured and with a pair's two barriers related by its measured gap, and were 0.45 eV off for electrons and 0.53 for holes (root mean square), with the largest misses on wide gaps. Their differences between two substrates under one metal beat predicting none, though for electrons only narrowly without the gaps of over 5 eV, but those between two metals on one substrate didn't: they were 0.44 eV off against 0.38, though 70% of those measured at 0.2 eV or more had the right sign. The works were compared with those of 62 pairs, mostly from liquid drops on ceramics or glass and then raised by 28% (the median by which the solid metals' calculated surface energies exceed their liquids' measured surface tensions), and were 0.76 J/m² too high on average, most of all on nitrides, SiC and diamond, and their differences were worse than predicting none (1.04 against 0.54 J/m²). The dipole is unchecked. Where two metals' barriers were calculated to differ by 0.65 eV or more, the measured difference was typically a third of that, so a ranking of metals is the calculation's, and may not hold in real contacts. The 25 electron barriers that were calculated at 0.6 eV or less, with 1.5 eV or more for holes, were 0.5 eV too low on average. About a fifth of the library was added after this comparison: most of its magnets, ordered alloys and semimetals, every crystal of over 24 atoms, and those with Pr, Nd or a noble gas. Eleven electron barriers with those metals, seven of them Cr's, were then 0.77 eV off, or 0.43 without Cr on BN, which was 2.2 eV too low. Three more were stopped unfinished.", "properties": {"electron barrier": {"bar": "missed, with an error in a change of substrate of 0.63 eV, against a bar of 0.40 and 1.31 for predicting no change", "least_change_taken_as_resolved": "0.65 eV"}, "hole barrier": {"bar": "missed, with an error in a change of substrate of 0.80 eV, against a bar of 0.40 and 1.71 for predicting no change", "least_change_taken_as_resolved": "0.8 eV"}}, "failed": {"a barrier's change between two metals on one substrate": "an error of 0.44 eV, against a bar of 0.40 and 0.38 for predicting no change", "work of separation": "an error in a change of 1.04 J/m², against a bar of 0.45 and 0.54 for predicting no change"}}, "known_limit": "Against measurements of liquid metals on crystals with a gap, this method's works of separation did worse than predicting no change. They are those of ideal, clean faces, and can be many times the measured ones, above all on diamond, SiC and nitrides. Our DFT code often warns that a k-mesh, which is shifted off Γ, lacks the crystal's symmetry. For 107 bulk crystals with that warning, the HSE06 gaps were within 0.1 eV of VASP's. Its effect on the slabs is untested.", "warnings": ["Nothing tests how far the two crystals would react in time, or whether this interface could be grown. Other faces, endings or oxygen contents can give very different values."], "caution": "Some of these results are doubtful; see the notes after them.", "substrate": {"formula": "LiTaO3", "space_group": "R3c", "lattice_lengths_A": [5.113, 5.113, 13.757], "face": "(11-20)", "cells_in_the_ending": 1, "outer_planes_before_relaxing": "O₂, O at 0.3 Å, Li₂Ta₂ at 1.0 Å, O₂ at 1.8 Å", "on_the_relaxed_bare_face": "each element's outermost atom lies at a depth of 0.0 Å for O, 0.7 Å for Li and 0.9 Å for Ta", "hse06_gap_eV": 5.24, "r2scan_rvv10_gap_without_spin_orbit_coupling_eV": 4.32, "spin_orbit_coupling_included": true, "bare_ionisation_energy_eV": 8.36, "bare_electron_affinity_eV": 3.11}, "film": {"formula": "Ta", "space_group": "Im-3m", "lattice_lengths_A": [3.294, 3.294, 3.294], "face": "(110)", "cells_in_the_ending": 1, "outer_planes_before_relaxing": "Ta, Ta at 2.3 Å", "note": "The lattice lengths are the unstrained crystal's, and the bare levels the strained film's.", "bare_work_function_eV": 4.86}, "fit": "10 cells of Ta(110) on 2 of LiTaO₃(11-20), with [1-15] along [1-100], in 81.2 Å² and 210 atoms; the film is strained by +4.8% and +1.0% in the plane and −3.0% along its normal", "values": {"electron_barrier_eV": 0.89, "hole_barrier_eV": 4.36, "work_of_separation_J_per_m2": 2.72, "shortest_distance_across_A": 2.08, "interface_dipole_eV": 0.86}, "standard_errors": {}, "definitions": {"electron_barrier_eV": "The substrate's conduction edge less the Fermi level.", "hole_barrier_eV": "The Fermi level less the substrate's valence edge.", "work_of_separation_J_per_m2": "The energy to part the interface into two relaxed slabs, with the film still strained.", "shortest_distance_across_A": "The shortest distance between an atom of the substrate and one of the film.", "interface_dipole_eV": "How far joining raises the film's levels against the substrate's, from where a common vacuum level puts them."}, "search": ["the learned potential PET-MAD, with D3's dispersion, relaxed 32 placings of 2 pairs of endings, and has a work of separation of 2.84 J/m² for this one", "LiTaO₃ ends, before relaxing and in one cell of its face, in O₂, O at 0.3 Å, Li₂Ta₂ at 1.0 Å, O₂ at 1.8 Å"], "other_endings": ["in the same DFT with LiTaO₃ ending in O, O at 0.7 Å, O at 1.0 Å, Li₂Ta₂ at 1.6 Å (the cut goes through a plane of O₃, and leaves it partly filled, with O), which ranks 0.21 J/m² behind: electron barrier 0.56 eV, hole barrier 4.69 eV, dipole +0.50 eV and work of separation 2.49 J/m², with a bare ionisation energy of 9.06 eV for LiTaO₃ and Ta–O nearest across (its joined cell's furthest atom, of O, moved 0.81 Å)"], "bonding": "shortest distance across 2.08 Å (Ta–O, the film's atom first); contacts within 1.17 times their covalent radii and 0.7 Å of both atoms' shortest: Ta–O 19.7 per nm² at 2.08–2.49 Å", "structure": {"cell_A": [[-4.793, 7.446, 0.0], [-6.114, -7.446, 0.0], [0.0, 0.0, 44.8]], "symbols": "O O O Li Li Ta Ta O O O O O O Li Li Ta Ta O O O O O O Li Li Ta Ta O O O O O O Li Li Ta Ta O O O O O O Li Li Ta Ta O O O O O O Li Li Ta Ta O O O O O O Li Li Ta Ta O O O O O O Li Li Ta Ta O O O O O O Li Li Ta Ta O O O O O O Li Li Ta Ta O O O O O O Li Li Ta Ta O O O O O O Li Li Ta Ta O O O O O O Li Li Ta Ta O O O O O O Li Li Ta Ta O O O O O O Li Li Ta Ta O O O O O O Li Li Ta Ta O O O Ta Ta Ta Ta Ta Ta Ta Ta Ta Ta Ta Ta Ta Ta Ta Ta Ta Ta Ta Ta Ta Ta Ta Ta Ta Ta Ta Ta Ta Ta Ta Ta Ta Ta Ta Ta Ta Ta Ta Ta Ta Ta Ta Ta Ta Ta Ta Ta Ta Ta", "substrate_atoms": 160, "positions_from_the_learned_potential_A": [[-3.99, 1.0, 7.28], [-7.88, -2.13, 7.39], [-5.99, -4.05, 7.52], [-2.83, 3.69, 7.99], [-2.82, -0.28, 7.97], [-6.32, -2.28, 8.3], [-6.07, -5.87, 8.2], [-6.13, -0.31, 8.34], [-1.95, 2.04, 9.05], [-3.79, 4.83, 9.23], [-7.1, -2.74, 9.93], [-4.7, 1.89, 9.88], [-8.66, -0.3, 10.1], [-5.28, 0.11, 10.91], [-5.02, 3.65, 10.84], [-2.8, 1.63, 10.68], [-8.8, -2.09, 10.76], [-2.95, 3.41, 11.39], [-4.39, 5.75, 11.7], [-1.36, 1.02, 11.73], [-4.13, 1.06, 12.32], [-7.79, -1.76, 12.41], [-6.33, -4.02, 12.68], [-8.48, -3.7, 13.33], [-2.69, 0.02, 13.33], [-5.98, -2.09, 13.33], [-6.31, -5.82, 13.33], [-6.0, -0.29, 13.98], [-2.01, 1.98, 14.24], [-3.79, 4.75, 14.32], [-7.18, -2.69, 14.89], [-4.74, 1.98, 14.98], [-8.73, -0.29, 15.23], [-5.42, 0.02, 15.89], [-5.09, 3.74, 15.89], [-2.92, 1.63, 15.89], [-8.71, -2.09, 15.89], [-2.94, 3.43, 16.54], [-4.41, 5.71, 16.79], [-1.4, 1.03, 16.88], [-4.12, 1.03, 17.45], [-7.79, -1.74, 17.53], [-6.33, -4.02, 17.79], [-8.48, -3.7, 18.44], [-2.69, 0.02, 18.44], [-5.98, -2.09, 18.44], [-6.31, -5.82, 18.44], [-6.0, -0.29, 19.1], [-2.01, 1.98, 19.35], [-3.79, 4.75, 19.44], [-7.18, -2.69, 20.0], [-4.74, 1.98, 20.09], [-8.73, -0.29, 20.35], [-5.42, 0.02, 21.0], [-5.09, 3.74, 21.0], [-2.92, 1.63, 21.0], [-8.71, -2.09, 21.0], [-2.94, 3.43, 21.65], [-4.38, 5.73, 21.96], [-1.41, 1.03, 22.05], [-4.12, 1.09, 22.59], [-7.76, -1.81, 22.67], [-6.25, -4.03, 22.99], [-2.41, 3.73, 23.56], [-2.69, 0.04, 23.43], [-6.0, -2.1, 23.59], [-6.28, -5.85, 23.54], [-5.94, -0.3, 24.18], [-1.81, 2.07, 24.67], [-3.92, 4.71, 24.69], [-7.15, -2.63, 25.23], [-4.75, 2.0, 25.27], [-8.71, -0.43, 25.03], [-5.47, 0.18, 25.91], [-5.28, 3.8, 25.96], [-3.06, 1.71, 26.08], [-8.72, -2.04, 26.1], [-2.7, 3.5, 26.9], [-4.59, 5.1, 27.36], [-6.63, -5.12, 27.48], [-9.45, 1.0, 7.28], [-2.43, -2.13, 7.39], [-5.33, 3.39, 7.52], [-3.49, -3.76, 7.99], [-8.28, -0.28, 7.97], [-5.66, 5.17, 8.3], [-5.41, 1.57, 8.2], [-0.67, -0.31, 8.34], [-7.4, 2.04, 9.05], [-4.45, -2.61, 9.23], [-6.44, 4.71, 9.93], [-5.36, -5.56, 9.88], [-3.21, -0.3, 10.1], [-10.73, 0.11, 10.91], [-5.68, -3.8, 10.84], [-8.25, 1.63, 10.68], [-3.35, -2.09, 10.76], [-3.61, -4.04, 11.39], [-5.05, -1.69, 11.7], [-6.81, 1.02, 11.73], [-9.58, 1.06, 12.32], [-2.33, -1.76, 12.41], [-5.67, 3.43, 12.68], [-7.82, 3.74, 13.33], [-8.15, 0.02, 13.33], [-5.32, 5.35, 13.33], [-5.65, 1.63, 13.33], [-0.55, -0.29, 13.98], [-7.46, 1.98, 14.24], [-4.45, -2.69, 14.32], [-6.52, 4.75, 14.89], [-5.4, -5.46, 14.98], [-3.27, -0.29, 15.23], [-10.87, 0.02, 15.89], [-5.75, -3.7, 15.89], [-8.38, 1.63, 15.89], [-3.25, -2.09, 15.89], [-3.6, -4.02, 16.54], [-5.07, -1.74, 16.79], [-6.85, 1.03, 16.88], [-9.58, 1.03, 17.45], [-2.34, -1.74, 17.53], [-5.67, 3.43, 17.79], [-7.82, 3.74, 18.44], [-8.15, 0.02, 18.44], [-5.32, 5.35, 18.44], [-5.65, 1.63, 18.44], [-0.55, -0.29, 19.1], [-7.46, 1.98, 19.35], [-4.45, -2.69, 19.44], [-6.52, 4.75, 20.0], [-5.4, -5.46, 20.09], [-3.27, -0.29, 20.35], [-10.87, 0.02, 21.0], [-5.75, -3.7, 21.0], [-8.38, 1.63, 21.0], [-3.25, -2.09, 21.0], [-3.6, -4.02, 21.65], [-5.03, -1.76, 21.99], [-6.84, 1.0, 22.01], [-9.56, 1.01, 22.54], [-2.34, -1.73, 22.66], [-5.68, 3.45, 22.93], [-3.14, -3.79, 23.7], [-8.11, 0.0, 23.35], [-5.35, 5.38, 23.55], [-5.74, 1.65, 23.52], [-0.58, -0.3, 24.24], [-7.39, 1.94, 24.57], [-4.55, -2.74, 24.82], [-6.62, 4.81, 25.13], [-5.29, -5.66, 25.2], [-3.23, -0.13, 25.26], [-0.29, 0.3, 26.06], [-5.84, -3.99, 25.92], [-8.44, 1.12, 26.16], [-3.27, -1.84, 26.02], [-3.8, -4.43, 27.2], [-5.0, -1.12, 27.23], [-6.66, 1.07, 27.06], [-9.81, -1.17, 37.52], [-0.18, -0.05, 35.39], [-9.82, -1.17, 33.08], [-0.17, -0.06, 30.84], [-9.71, -0.96, 28.59], [-6.76, 2.56, 37.52], [-3.23, -3.77, 35.39], [-6.77, 2.55, 33.08], [-3.23, -3.79, 30.84], [-6.87, 2.54, 28.52], [-1.7, -1.91, 37.52], [-2.97, -0.8, 35.39], [-1.71, -1.92, 33.08], [-2.99, -0.83, 30.78], [-6.35, 5.48, 28.47], [-1.44, 1.07, 37.52], [-2.7, 2.18, 35.39], [-1.44, 1.06, 33.08], [-2.72, 2.18, 30.79], [-1.52, 0.87, 28.65], [-4.76, -5.63, 37.52], [-6.03, -4.52, 35.39], [-4.77, -5.64, 33.08], [-6.03, -4.52, 30.86], [-4.96, -5.6, 28.6], [-4.49, -2.65, 37.52], [-5.76, -1.54, 35.39], [-4.5, -2.66, 33.08], [-5.79, -1.56, 30.81], [-4.43, -2.67, 28.54], [-4.23, 0.32, 37.52], [-5.5, 1.44, 35.39], [-4.24, 0.32, 33.08], [-5.49, 1.44, 30.77], [-4.14, 0.33, 28.57], [-3.96, 3.3, 37.52], [-5.23, 4.42, 35.39], [-3.97, 3.3, 33.08], [-5.27, 4.42, 30.83], [-4.04, 3.35, 28.58], [-7.29, -3.4, 37.52], [-8.55, -2.29, 35.39], [-7.29, -3.41, 33.08], [-8.57, -2.28, 30.79], [-7.34, -3.53, 28.56], [-7.02, -0.42, 37.52], [-8.29, 0.69, 35.39], [-7.03, -0.43, 33.08], [-8.23, 0.69, 30.77], [-6.94, -0.55, 28.44]], "relaxed_positions_A": [[-3.99, 1.0, 7.28], [-7.88, -2.13, 7.39], [-5.99, -4.05, 7.52], [-2.83, 3.69, 7.99], [-2.82, -0.28, 7.97], [-6.32, -2.28, 8.3], [-6.07, -5.87, 8.2], [-6.13, -0.31, 8.34], [-1.95, 2.04, 9.05], [-3.79, 4.83, 9.23], [-7.1, -2.74, 9.93], [-4.7, 1.89, 9.88], [-8.66, -0.3, 10.1], [-5.28, 0.11, 10.91], [-5.02, 3.65, 10.84], [-2.8, 1.63, 10.68], [-8.8, -2.09, 10.76], [-2.95, 3.41, 11.39], [-4.39, 5.75, 11.7], [-1.36, 1.02, 11.73], [-4.13, 1.06, 12.32], [-7.79, -1.76, 12.41], [-6.33, -4.02, 12.68], [-8.48, -3.7, 13.33], [-2.69, 0.02, 13.33], [-5.98, -2.09, 13.33], [-6.31, -5.82, 13.33], [-6.0, -0.29, 13.98], [-2.01, 1.98, 14.24], [-3.79, 4.75, 14.32], [-7.18, -2.69, 14.89], [-4.74, 1.98, 14.98], [-8.73, -0.29, 15.23], [-5.42, 0.02, 15.89], [-5.09, 3.74, 15.89], [-2.92, 1.63, 15.89], [-8.71, -2.09, 15.89], [-2.94, 3.43, 16.54], [-4.41, 5.71, 16.79], [-1.4, 1.03, 16.88], [-4.12, 1.03, 17.45], [-7.79, -1.74, 17.53], [-6.33, -4.02, 17.79], [-8.48, -3.7, 18.44], [-2.69, 0.02, 18.44], [-5.98, -2.09, 18.44], [-6.31, -5.82, 18.44], [-6.0, -0.29, 19.1], [-2.01, 1.98, 19.35], [-3.79, 4.75, 19.44], [-7.18, -2.69, 20.0], [-4.74, 1.98, 20.09], [-8.73, -0.29, 20.35], [-5.42, 0.02, 21.0], [-5.09, 3.74, 21.0], [-2.92, 1.63, 21.0], [-8.71, -2.09, 21.0], [-2.94, 3.43, 21.65], [-4.38, 5.71, 21.93], [-1.41, 1.04, 22.02], [-4.13, 1.08, 22.56], [-7.75, -1.79, 22.63], [-6.24, -4.03, 22.95], [-2.38, 3.77, 23.62], [-2.66, 0.03, 23.36], [-5.97, -2.12, 23.61], [-6.27, -5.84, 23.56], [-5.99, -0.3, 24.17], [-1.8, 2.08, 24.64], [-3.9, 4.68, 24.64], [-7.18, -2.67, 25.15], [-4.72, 1.99, 25.25], [-8.83, -0.45, 25.07], [-5.46, 0.13, 25.88], [-5.25, 3.82, 25.92], [-3.02, 1.64, 26.09], [-8.68, -2.05, 26.18], [-2.76, 3.48, 26.89], [-4.53, 5.15, 27.3], [-6.8, -5.3, 27.37], [-9.45, 1.0, 7.28], [-2.43, -2.13, 7.39], [-5.33, 3.39, 7.52], [-3.49, -3.76, 7.99], [-8.28, -0.28, 7.97], [-5.66, 5.17, 8.3], [-5.41, 1.57, 8.2], [-0.67, -0.31, 8.34], [-7.4, 2.04, 9.05], [-4.45, -2.61, 9.23], [-6.44, 4.71, 9.93], [-5.36, -5.56, 9.88], [-3.21, -0.3, 10.1], [-10.73, 0.11, 10.91], [-5.68, -3.8, 10.84], [-8.25, 1.63, 10.68], [-3.35, -2.09, 10.76], [-3.61, -4.04, 11.39], [-5.05, -1.69, 11.7], [-6.81, 1.02, 11.73], [-9.58, 1.06, 12.32], [-2.33, -1.76, 12.41], [-5.67, 3.43, 12.68], [-7.82, 3.74, 13.33], [-8.15, 0.02, 13.33], [-5.32, 5.35, 13.33], [-5.65, 1.63, 13.33], [-0.55, -0.29, 13.98], [-7.46, 1.98, 14.24], [-4.45, -2.69, 14.32], [-6.52, 4.75, 14.89], [-5.4, -5.46, 14.98], [-3.27, -0.29, 15.23], [-10.87, 0.02, 15.89], [-5.75, -3.7, 15.89], [-8.38, 1.63, 15.89], [-3.25, -2.09, 15.89], [-3.6, -4.02, 16.54], [-5.07, -1.74, 16.79], [-6.85, 1.03, 16.88], [-9.58, 1.03, 17.45], [-2.34, -1.74, 17.53], [-5.67, 3.43, 17.79], [-7.82, 3.74, 18.44], [-8.15, 0.02, 18.44], [-5.32, 5.35, 18.44], [-5.65, 1.63, 18.44], [-0.55, -0.29, 19.1], [-7.46, 1.98, 19.35], [-4.45, -2.69, 19.44], [-6.52, 4.75, 20.0], [-5.4, -5.46, 20.09], [-3.27, -0.29, 20.35], [-10.87, 0.02, 21.0], [-5.75, -3.7, 21.0], [-8.38, 1.63, 21.0], [-3.25, -2.09, 21.0], [-3.6, -4.02, 21.65], [-5.03, -1.75, 21.96], [-6.84, 1.02, 22.0], [-9.56, 1.0, 22.52], [-2.32, -1.73, 22.62], [-5.69, 3.44, 22.92], [-3.09, -3.75, 23.78], [-8.13, -0.02, 23.38], [-5.32, 5.36, 23.56], [-5.73, 1.65, 23.54], [-0.59, -0.3, 24.21], [-7.38, 1.94, 24.59], [-4.51, -2.7, 24.79], [-6.62, 4.82, 25.1], [-5.26, -5.66, 25.16], [-3.29, -0.1, 25.13], [-0.2, 0.23, 26.05], [-5.81, -3.99, 25.92], [-8.38, 1.07, 26.17], [-3.22, -1.72, 26.06], [-3.87, -4.55, 27.22], [-4.95, -1.23, 27.13], [-6.62, 0.99, 27.11], [-9.89, -1.23, 37.47], [-0.25, -0.12, 35.34], [-9.9, -1.24, 33.04], [-0.27, -0.11, 30.87], [-9.78, -0.98, 28.68], [-6.83, 2.49, 37.47], [-3.31, -3.84, 35.34], [-6.84, 2.49, 33.04], [-3.32, -3.86, 30.83], [-6.88, 2.49, 28.56], [-1.77, -1.97, 37.47], [-3.04, -0.86, 35.34], [-1.78, -1.98, 33.04], [-3.07, -0.9, 30.73], [-6.38, 5.38, 28.48], [-1.51, 1.0, 37.47], [-2.78, 2.12, 35.34], [-1.52, 1.0, 33.04], [-2.81, 2.12, 30.77], [-1.67, 0.73, 28.63], [-4.83, -5.7, 37.47], [-6.1, -4.58, 35.34], [-4.84, -5.7, 33.04], [-6.12, -4.59, 30.85], [-5.09, -5.67, 28.57], [-4.57, -2.72, 37.47], [-5.83, -1.61, 35.34], [-4.57, -2.73, 33.04], [-5.84, -1.65, 30.77], [-4.48, -2.79, 28.53], [-4.3, 0.26, 37.47], [-5.57, 1.37, 35.34], [-4.31, 0.25, 33.04], [-5.56, 1.38, 30.77], [-4.3, 0.32, 28.52], [-4.04, 3.24, 37.47], [-5.31, 4.35, 35.34], [-4.05, 3.23, 33.04], [-5.33, 4.35, 30.83], [-4.12, 3.33, 28.55], [-7.36, -3.46, 37.47], [-8.63, -2.35, 35.34], [-7.37, -3.47, 33.04], [-8.61, -2.37, 30.79], [-7.39, -3.66, 28.5], [-7.09, -0.49, 37.47], [-8.36, 0.63, 35.34], [-7.1, -0.49, 33.04], [-8.32, 0.61, 30.74], [-7.05, -0.72, 28.37]], "largest_force_eV_per_A": 0.079}, "notes_on_the_results": {"warnings": ["The joined cell has rearranged, moving an atom of O in LiTaO₃ by 1.4 Å, and another search could end elsewhere.", "The crystals have begun to react or mix, and the values include that. These atoms have lost at least half of their shortest bonds to their own crystal, and are bonded to the other: 1 O of LiTaO₃ (from Ta to Ta)."]}, "run_times": ["structure search with the learned potential PET-MAD and D3 (210 atoms): 558 s on 16 vCPUs (AMD EPYC).", "r²SCAN+rVV10 potentials and edges of a bulk crystal in our DFT code (10 atoms): 17 s on 16 vCPUs (Intel Xeon).", "HSE06 band edges of a bulk crystal in our DFT code (10 atoms): 10 s on 16 vCPUs (AMD EPYC).", "r²SCAN+rVV10 relaxation of a slab in our DFT code, 5 runs (50 to 210 atoms): 70 to 1,218 s each on 16 vCPUs (AMD EPYC, Intel Xeon).", "r²SCAN+rVV10 single point of a slab in our DFT code, 2 runs (210 atoms): 420 to 448 s each on 60 vCPUs (Intel Xeon).", "r²SCAN+rVV10 single point of a slab in our DFT code, 3 runs (50 to 160 atoms): 66 to 139 s each on 16 vCPUs (AMD EPYC)."]}